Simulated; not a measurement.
{"formula": "Cs2SnO2", "space_group": "P2_12_12_1", "property": "effective masses", "method": {"name": "r²SCAN+rVV10 without spin–orbit coupling or phonons, as the bare bands' conductivity masses, averaged over each edge's carriers at 300 K", "program": "The DFT code and BoltzTraP2 26.3.1", "known_error": "In our tests against HSE06 with spin–orbit coupling, r²SCAN's mean masses were 8% off for the electrons of 12 semiconductors and 13% off for the holes of nine, which were mostly too light."}, "notes": ["A carrier's mass is the harmonic mean over directions.", "The distance to the next band is the least at one k-point, among the states within 0.1 eV of the edge.", "Spin–orbit coupling on its heavy atoms can change the masses markedly.", "Coordinates of k are in the reciprocal axes of the conventional cell.", "The remaining notes are on the crystal's structure and ground state.", "The gap in r²SCAN+rVV10 is typically 20 to 30% too narrow, by our tests."], "structure": {"cell": {"a": 5.919, "b": 7.734, "c": 11.695}, "sites": [["Cs", "4a", 0.0064, 0.1445, 0.2392], ["Cs", "4a", 0.0095, 0.6047, 0.5874], ["Sn", "4a", 0.0027, 0.1153, 0.5583], ["O", "4a", 0.0185, 0.9239, 0.4437], ["O", "4a", 0.1682, 0.7923, 0.0444]], "relaxed_in": "r²SCAN+rVV10", "starting_structure": "a guess, made by putting other elements into another crystal's structure, and relaxing or resizing it with learned potentials"}, "values": {"electron_mass_mₑ": 1.7, "electron_masses_by_direction_mₑ": {"along a": 0.94, "along b": 2.5, "along c": 3.3}, "electron_density_of_states_mass_mₑ": 3.4, "effective_density_of_conduction_states_at_300_K_per_cm3": 1.6e+20, "conduction_bottom_at": "near k = (0, 0, 0.22)", "distance_to_the_next_conduction_band_eV": 0.0, "hole_mass_mₑ": 1.6, "hole_masses_by_direction_mₑ": {"along a": 1.2, "along c": 1.9, "along b": 2.0}, "hole_density_of_states_mass_mₑ": 1.5, "effective_density_of_valence_states_at_300_K_per_cm3": 4.6e+19, "valence_top_at": "Γ", "distance_to_the_next_valence_band_eV": 0.13}, "ground_state": {"method": "r²SCAN+rVV10", "program": "dft", "energy_above_hull_meV_per_atom": 0, "magnetic_order": "none"}, "run_times": {"this_property": ["r²SCAN+rVV10 single point with band energies, 6 runs (20 atoms, 16 k-points): from 10 s (bands at 28 k-points) to 69 s (bands at 320 k-points) on 16 vCPUs (AMD EPYC), summing to 4.0 min.", "BoltzTraP2, band interpolation and Boltzmann transport (20 atoms, 6 bands, 659 irreducible k-points): 15 s on 4 vCPUs (AMD EPYC).", "Together these used 64 vCPU-minutes."]}}